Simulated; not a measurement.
{"formula": "Sc2MgRh3", "space_group": "P-3m1", "property": "Bader charges", "method": {"name": "r²SCAN, with Bader's analysis of the density", "program": "our DFT code", "known_error": "In our tests on over 100 crystals, our DFT code's and VASP's mean charges of an element differed by 0.01 e in the median, and by about 0.3 e at most, in perchlorates, where our DFT code's match a calculation with all the electrons."}, "notes": ["Sites are numbered by element in the order of the structure's list, and are given only where an element's atoms differ by 0.05 e or more.", "A Bader charge is not an oxidation state: in a salt it's usually smaller, and in an alloy it also counts how the atoms share the space.", "Our own script averages the atoms' charges, and gives any maximum of the density on a bond between two like atoms of a non-metal or metalloid to those atoms.", "Electrons between the atoms, as in an electride, count as an atom's unless the density has a maximum there."], "caution": "The crystal's structure or ground state is in some doubt; see the notes after the results.", "structure": {"cell": {"a": 4.491, "c": 5.459}, "sites": [["Sc", "2d", "1/3", "2/3", 0.3217], ["Mg", "1a", 0, 0, 0], ["Rh", "1b", 0, 0, 0.5], ["Rh", "2d", "1/3", "2/3", 0.8273]], "relaxed_in": "r²SCAN", "starting_structure": "a guess, made by putting other elements into another crystal's structure, and relaxing or resizing it with learned potentials"}, "values": {"mean_charges_e": {"Sc": 1.57, "Mg": 1.57, "Rh": -1.57}, "charges_of_unlike_sites_e": {"Rh1": -1.51, "Rh2": -1.6}, "mean_basin_volumes_Å3": {"Sc": 9.9, "Mg": 5.3, "Rh": 23.4}}, "ground_state": {"method": "r²SCAN", "program": "our DFT code", "energy_above_hull_meV_per_atom": 0, "magnetic_order": "none"}, "notes_on_the_results": {"notes": ["The remaining notes are on the crystal's structure and ground state.", "Learned potentials relaxed some other structures of this formula and put them higher, and DFT didn't calculate them, so one may still be lower."]}, "run_times": {"this_property": ["Our DFT code, r²SCAN single point with Bader charges (6 atoms, 972 k-points): 20 s on 4 vCPUs (Intel Xeon)."]}}